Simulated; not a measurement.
{"reaction": "Ir(MeCp)(cod) + HI → Ir(cod)I + MeCpH", "what": "Protolysis in the gas: the I of HI takes the place of MeCp on Ir, and that leaves with its H.", "abbreviations": {"MeCpH": "1-methylcyclopentadiene, C6H8", "MeCp": "methylcyclopentadienyl, C6H7", "cod": "1,5-cyclooctadiene, C8H12"}, "about": "One reaction of two uncharged molecules in the gas. The first is a precursor for atomic layer or chemical vapour deposition, a fragment of one or the product of its earlier exchanges, and the other a co-reactant, etchant, by-product or radical that it may meet. Such reactions run where doses overlap, and are only analogues of those on a surface. The reaction was listed by rule, so the same pair may react faster in another way, and its molecules may never have been made. Each is taken as a monomer, though some, such as BH3 and many of Al's, dimerise. Formulas show which atoms are joined, and no multiple bonds.", "method": {"program": "PySCF 2.15.1, in Gaussian basis sets with density fitting. Elements beyond Kr have scalar-relativistic core potentials, and lighter ones no relativity.", "search": "The learned potential OrbMol-v2 searched each molecule's shapes, conformers and spins. It sought the path from random guesses with the bonds half made, and by drawing the free molecules together, and followed each saddle down on both sides. Isomers of one complex are taken to interconvert freely.", "structures": "The lowest few forms of each molecule and the lowest path's saddles were relaxed in ωB97X-D3(BJ), in def2-TZVP with def2-SVP on C and H. So were that path's intermediates, and the reactants' complex and the deepest one where the potential binds them by over 34 kJ/mol, in one whole spin. That functional also gave the harmonic vibrations (by finite differences), the dipoles, the Mayer bond orders and the Hirshfeld charges, whose free atoms are spherical, spin-restricted Hartree–Fock ones.", "energies": "Single points on those structures in def2-TZVPD, with no counterpoise correction. ωB97M-V is the main method, and each molecule has the spin that is lowest in it. Open shells are unrestricted, and so is a singlet saddle, pair's complex or molecule with a partly filled d shell, where ωB97X-D3(BJ) finds that lower. Those states were tested for stability only in that functional, from which the others start. The d⁰ molecules of Cr, Ru and Os were tested too, unless a doubt says otherwise, but are taken as open shells only where all four functionals prefer that by 8 kJ/mol or more, since exact exchange favours it. Other singlet molecules are restricted and untested. r²SCAN has no exact exchange, and usually puts barriers too low. Spin–orbit coupling is left out, but for the levels of free O, OH and halogen atoms, which are from separate first-order PBE0 runs in our DFT code.", "thermal_terms": "Ideal gases at 1 bar, of rigid rotors with unscaled harmonic vibrations, each in one conformer. The entropy of modes under about 100 cm⁻¹ is damped by Grimme's formula. All the methods share these terms.", "rates": "Transition-state theory from the free reactants over each saddle, with Eckart's tunnelling. That is in series with their meeting, as hard spheres 5 Å across, and with the products' parting, by detailed balance with such a meeting (or for a single product, with its falling apart at kT/h). They're forward rates, in the limit of high pressure, with any complex in a steady state. An error of 10 kJ/mol changes one eightfold at 300 °C. The shared entropies' error can be tenfold too, and isn't in the spread."}, "known_errors": ["Against measurements on small molecules, ωB97M-V missed three of our five marks. Its reaction enthalpies are off by 7 kJ/mol on average (8%) in 27 cases with no transition metal, which passed, and by 20 (24%) in 14 with one, which missed. Its 16 rates of abstraction are off threefold on average, which passed. Its 12 other rates are off twentyfold, and their changes between like cases by 106%, which missed. The worst are its only two of transition metals: Ti(NMe2)4 with NH3 is ten million times too slow, for no known reason, and Fe(CO)4 with H2, which changes spin, 20,000 times too fast. Its 20 activation energies are off by 7 kJ/mol (42%), which missed. In that order CCSD(T), which lacks that Ti case, is off by 6%, 16%, elevenfold, eightfold and 21%. Four more cases have no calculated rate. Nearly all the rates are of silanes and germanes, and none is of Mo, W, Ru, Rh or Ir, nor of an exchange between centres, a silylation, an addition to an oxo or a transfer of O.", "In 47 random cases with a rate, most of them small, a separate search from other random starts gave one over ten times higher in 1 (2%), by 300,000 times, and over ten times lower in 2.", "DFT refines only the potential's lowest saddle for a stage, unless that fails. "], "molecules": {"Ir(MeCp)(cod)": {"spin": "singlet", "reacting_bonds": ["Ir–C 2.20 Å, order 0.47; summed over that group's 5 donor atoms, 1.95"], "charges_e": ["Ir +0.19"], "dipole_D": 1.23, "symmetry_number": 1}, "HI": {"spin": "singlet", "reacting_bonds": ["H–I 1.61 Å, order 0.99"], "dipole_D": 0.51, "symmetry_number": 1}, "Ir(cod)I": {"spin": "singlet", "reacting_bonds": ["Ir–I 2.57 Å, order 0.88"], "charges_e": ["Ir +0.19"], "dipole_D": 5.0, "symmetry_number": 1}, "MeCpH": {"spin": "singlet", "reacting_bonds": ["H–C 1.11 Å, order 0.92"], "dipole_D": 0.74, "symmetry_number": 1}}, "reaction_enthalpy_at_298_K_kJ_mol": {"ωB97M-V": 89.7, "PW6B95-D3(BJ)": 75.6, "PBE0-D3(BJ)": 74.3, "r²SCAN-D4": 66.5, "range": "23.2 kJ/mol, 30% of their mean size", "signs": "agree"}, "of_which_zero_point_kJ_mol": 9.3, "reaction_entropy_at_298_K_J_mol_K": 53.8, "ωB97M-V_reaction_free_energy_at_1_bar_kJ_mol": {"100 °C": 69.7, "200 °C": 64.7, "300 °C": 59.9, "400 °C": 55.2}, "paths": [{"whole_spin": "singlet", "tries": 224, "path": "The lowest found. A lower one may exist.", "stages": [{"imaginary_mode_cm-1": "177i", "enthalpy_over_the_free_reactants_at_298_K_kJ_mol": {"ωB97M-V": 64.3, "PW6B95-D3(BJ)": 53.6, "PBE0-D3(BJ)": 48.9, "r²SCAN-D4": 44.3, "range": "20.0 kJ/mol, 38% of their mean size", "signs": "agree"}, "of_which_zero_point_kJ_mol": 11.5, "entropy_at_298_K_J_mol_K": -156.1, "parting": ["Ir–C 2.21 Å, order 0.52; summed over that group's 5 donor atoms, 1.88", "H–I 2.50 Å, order 0.20"], "forming": ["Ir–I 4.02 Å, order 0.12", "H–C 1.16 Å, order 0.74"], "charge_on_the_first_reactants_atoms_e": 0.58, "structure_Å": "Ir 0.00 0.00 0.00; C -0.36 -3.11 1.11; H 0.12 -3.62 0.26; H -1.44 -2.99 0.91; H -0.26 -3.75 2.00; C 0.25 -1.77 1.37; C -0.41 -0.72 2.21; H -0.77 -1.01 3.21; C 0.54 0.44 2.09; H 0.38 1.41 2.56; C 1.72 0.02 1.46; H 2.61 0.63 1.30; C 1.53 -1.33 1.00; H 2.26 -1.91 0.43; C 0.45 1.75 -1.13; H 1.22 2.31 -0.59; C -0.87 1.83 -0.61; H -1.01 2.46 0.28; C -2.13 1.60 -1.42; H -2.34 2.48 -2.05; H -2.96 1.50 -0.71; C -2.07 0.31 -2.26; H -1.73 0.52 -3.29; H -3.08 -0.11 -2.33; C -1.16 -0.74 -1.63; H -1.69 -1.61 -1.24; C 0.21 -0.89 -1.93; H 0.63 -1.90 -1.80; C 1.01 0.00 -2.87; H 2.07 -0.22 -2.71; H 0.79 -0.27 -3.92; C 0.75 1.49 -2.60; H -0.09 1.85 -3.21; H 1.62 2.08 -2.91; I -3.77 -0.99 0.97; H -1.43 -0.48 1.70"}], "lowest_complexes_found": [{"what": "the products' complex", "enthalpy_over_the_free_reactants_at_298_K_kJ_mol": {"ωB97M-V": -53.3, "PW6B95-D3(BJ)": -52.8, "PBE0-D3(BJ)": -60.1, "r²SCAN-D4": -53.3, "range": "7.3 kJ/mol, 13% of their mean size", "signs": "agree"}, "entropy_at_298_K_J_mol_K": -165.3, "parting": ["Ir–C 2.16 Å, order 0.48; summed over that group's 5 donor atoms, 2.21", "H–I 2.76 Å, order 0.00"], "forming": ["Ir–I 2.70 Å, order 0.76", "H–C 1.10 Å, order 0.95"], "charge_on_the_first_reactants_atoms_e": 0.21}, {"what": "the reactants' complex", "enthalpy_over_the_free_reactants_at_298_K_kJ_mol": {"ωB97M-V": -27.0, "PW6B95-D3(BJ)": -29.8, "PBE0-D3(BJ)": -33.0, "r²SCAN-D4": -31.0, "range": "6.0 kJ/mol, 20% of their mean size", "signs": "agree"}, "entropy_at_298_K_J_mol_K": -146.2, "parting": ["Ir–C 2.20 Å, order 0.48; summed over that group's 5 donor atoms, 1.95", "H–I 1.64 Å, order 0.86"], "forming": ["Ir–I 4.12 Å, order 0.04", "H–C 2.72 Å, order 0.00"], "charge_on_the_first_reactants_atoms_e": 0.05}]}], "rates": {"°C": [100, 200, 300, 400], "log10_rate_constant_cm3_per_molecule_and_s": {"ωB97M-V": [-23.7, -21.7, -20.4, -19.4], "PW6B95-D3(BJ)": [-22.2, -20.5, -19.4, -18.6], "PBE0-D3(BJ)": [-21.5, -20.0, -19.0, -18.2], "r²SCAN-D4": [-20.9, -19.5, -18.5, -17.9], "range": [2.8, 2.2, 1.9, 1.5]}, "ωB97M-V_log10_chance_per_collision": [-14.0, -12.1, -10.8, -9.9], "ωB97M-V_limited_at_300_°C_by": "a saddle", "ωB97M-V_tunnelling_factor_at_the_highest_saddle": [1.0, 1.0, 1.0, 1.0]}, "run_times": ["search over shapes, conformers and spins, with the learned potential OrbMol-v2 (34 atoms): 148 s on 16 vCPUs (Intel Xeon).", "ωB97X-D3(BJ) relaxations and vibrations, and single points in four functionals, in PySCF (34 atoms): 7,459 s on 16 vCPUs (Intel Xeon).", "search over shapes, conformers and spins, with the learned potential OrbMol-v2, 3 runs (2 to 22 atoms): 7 to 54 s each on 4 vCPUs (AMD EPYC, Intel Xeon).", "ωB97X-D3(BJ) relaxations and vibrations, and single points in four functionals, in PySCF, 2 runs (2 to 14 atoms): 11 to 354 s each on 4 vCPUs (AMD EPYC).", "ωB97X-D3(BJ) relaxations and vibrations, and single points in four functionals, in PySCF (22 atoms): 3,077 s on 8 vCPUs (Intel Xeon).", "search for a reaction's path, with the learned potential OrbMol-v2, 2 runs (36 atoms): 1,993 to 4,138 s each on 16 vCPUs (AMD EPYC, Intel Xeon).", "ωB97X-D3(BJ) saddle search and vibrations, and single points in four functionals, in PySCF (36 atoms): 6,599 s on 16 vCPUs (AMD EPYC).", "ωB97X-D3(BJ) relaxation of a complex, its vibrations, and single points in four functionals, in PySCF, 2 runs (36 atoms): 7,873 to 9,013 s each on 16 vCPUs (AMD EPYC)."]}